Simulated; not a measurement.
{"film": "amorphous In–Y oxide (In:Y = 5:1)", "defect": "an oxygen vacancy", "series": "Oxygen vacancies in amorphous In–Y oxide (In:Y = 5:1), from site to site", "method": "Plane-wave PAW DFT in our DFT code, at the one k-point (¼, ¼, ¼) and at the film's own fixed lattice. r²SCAN found the structures, with the middle of a smooth cutoff at 330 eV in the searches and then at 540 eV. HSE06, DD-PBE0 and HISS are single points at those structures, at 510 eV. DD-PBE0 has 1/ε∞ = 0.248 of exact exchange, by the film's calculated ε∞, and HISS is a double range-separated hybrid. An even number of electrons was relaxed without spin, and then tested for a lower magnetic state in r²SCAN, but in the hybrids only at saddles with a narrow gap. \"HSE06, relaxed\" is no single point, but has each structure converged again in HSE06. At each charge DFT relaxed starting structures about the site, and for a full shell that stayed there a learned potential proposed more. The lowest form at the site was taken, which needn't be the lowest in the cell. Where hops were searched, it then settled, step by step, into any lower minimum that it reaches with its electrons kept, either over less than 0.2 eV or, if that minimum is no hop away, by a way no higher than its lowest hop. Values are for the settled form unless they say otherwise. A vacancy lies at that O site of the perfect film which is left over when all O are matched to those by the least movement, so it can move while trapped electrons stay on some of the same metals. An ionised one often settles at another site, and its main level then includes that move. Annealing, which wasn't done, would let an ionised one find lower sites and the glass close up further about it, and so raise its levels. Where no other start held two electrons, some moved metals or an O by 1 to 3 Å to make room for them, and how fast such a form arises is unknown. A hop moves an O or H by over 1.5 Å to another site, or changes what an H is bonded to. It keeps any trapped electrons at every minimum and saddle on its way, and in r²SCAN has a barrier back of at least 0.15 eV. Its barrier is r²SCAN's highest saddle over the start, with no zero-point energy or correction for images. Where it has several, those within 0.1 eV of that one were tested too, and some lower ones, as where its prefactor is large. Its rate adds the waiting time over any of them that lengthens the wait by a quarter or more in some method. An untested one may still be the slowest. A rate is along that one way, and counts no time in any minimum but the start. A hop's end may fall further. A single hop may be undone, so these aren't the activation energies of diffusion. Climbing-image nudged elastic bands (NEBs) ran towards the likeliest neighbouring minima. A saddle was sought at each hump, and any that converged was relaxed down both sides, until saddles, or NEBs with no hump, joined the two ends, or a few rounds had run. The lowest hops found are given, with each sort of end in turn. Rates are from harmonic transition-state theory with quantum modes and no thermal expansion, times Skodje and Truhlar's tunnelling factor for a parabolic barrier. A prefactor is one saddle's rate divided by exp(−barrier/kT), so it includes the zero-point energy, which the barrier leaves out. Every method's rate has r²SCAN's prefactor, in which any other mode within 15 cm⁻¹ of zero counts as 15. The modes are the whole cell's, at the lower cutoff. Structures and charges are r²SCAN's. A metal counts as bonded to O and to H within 2.65 and 2.45 Å for In and 2.95 and 2.7 Å for Y. A bond to O is broken or made if it passes that by 0.15 Å on both sides. Coordinates are in Å from the O, the vacant site, the H or the middle of two H.", "film's_making": "The film is modelled by 6 cubic and periodic cells of 150 atoms, with no surface and no hydrogen of their own. They're fully oxidised (In at +3, Y at +3), so no cation dopes them, and they have no carriers. A learned potential cooled each from a melt, at 30 K/ps from 1,900 to 700 K, at no pressure. Its cations began mixed at random, and cells so small can't show whether they would separate. 2 more of this film's cells were dropped for beginning to crystallise. r²SCAN relaxed the cells to zero pressure, though a cube keeps a shear stress, mostly of 1 to 2 GPa, and aged them: it put a vacancy (neutral, and +2) or a proton at each O, or a hydride beside each metal atom, relaxed, undid that and relaxed again, and kept forms that were over 0.04 eV lower with no O–O or metal–metal bond. A wider search can still find lower ones. A sputtered or ALD film isn't made so, and its structure may differ.", "known_errors": "A random sample of defects was repeated, across some tens of amorphous oxides of In or Sn with various other cations. At the same structures, 55 r²SCAN barriers differed in VASP by 0.04 eV (root mean square; 5% of their mean). Against the RPA at the same structures, 227 barriers differed by 14% of their mean in r²SCAN, 8% in HSE06, 7% in DD-PBE0 and 18% in HISS (root mean squares). On average r²SCAN's were 7% lower, and HISS's 7% higher. The following tests are of the same methods in amorphous In–Ga–Zn oxides, and not in this film. At 34 sites r²SCAN's search was repeated with twice the effort and another seed. Of their 50 lowest barriers, 37 stayed within 0.05 eV. The rest moved by a median of 24%, and three several-fold, mostly as the defect began in another form. At the full cutoff and with opposite finite differences, 12 hops' r²SCAN prefactors moved by 0.08 of a decade (root mean square; 20%), but the harmonic approximation itself wasn't tested. Converged again in cells eight times as large, in r²SCAN at the lower cutoff, 61 barriers moved by 0.10 eV (root mean square; 12% of their mean), and most where the defect rearranges the film widely. Nine more had saddles whose filled level lay over r²SCAN's conduction edge or within 0.3 eV of it, and at least four of those ionised. Even with their electrons kept at the defect, the nine fell by 25% on average (17% in HSE06 at those structures), and two by over 75%. ", "lab_check": "Nothing that this method gives for defects in this film has been checked against measurements. Against six measured amorphous oxides with Sn or Mg, HSE06's gaps were on average 31% too narrow, and HISS's and DD-PBE0's 12 and 15% off (root mean squares). What follows is of the same method in oxides of In, Ga and Zn alone. We found no measured barrier or rate that is known to be this defect's, so these values are unchecked. Models of films' anneals and transistors' drift that were built on like calculations have missed their tests against measurements.", "cell": {"atoms": "In50 Y10 O90", "side_Å": 12.63, "film's_density_g/cm³": 6.63}, "site": "cell 1, site 65 (In4), an O that was chosen at random, apart from its cell's others", "charges": [{"charge": "+2", "start": {"vacant_O_site_in_the_perfect_film": {"its_metals_(and_how_many_O_each_has)": "In at 2.02 Å (5 O), In at 2.06 Å (5 O), In at 2.08 Å (5 O), In at 2.53 Å (6 O)", "Bader_charge_e": -1.28, "electron's_potential_energy_over_the_mean_at_O_eV": -0.03}}, "search": "11 relaxations at neighbouring places, 14 NEBs and 15 saddles", "hops": [{"hop": "the vacancy moves", "saddles_on_the_way": 1, "film's_change": {"furthest_move": "O by 1.81 Å", "move_over_0.5_Å": "3 O", "bonds_broken": "3 In–O", "bonds_made": "2 In–O and 1 Y–O"}, "saddle": {"its_unstable_mode_moves_most": "O", "moving_O's_metals": "In at 2.06 Å (4 O), In at 2.11 Å (5 O), Y at 2.79 Å (7 O)", "atoms_within_3.5_Å_of_the_moving_O_xyz": "O 0.00 0.00 0.00; In -0.39 -1.08 1.71; In -0.97 0.95 -1.61; Y 2.34 1.31 -0.77; O 0.93 1.11 -2.46; In 1.50 -2.17 -1.17; O 2.77 -0.84 -0.28; In -1.59 2.07 1.65; O -1.31 0.36 2.78; O -1.68 -0.87 -2.48; In -1.85 -2.38 -1.07; O 1.08 3.22 -0.32; O -1.34 -2.88 1.23; O 2.81 1.24 1.49; O -3.17 -1.33 0.14", "imaginary_wavenumber_cm⁻¹": 135}, "end": {"metals_about_the_emptied_site": "In3Y"}, "end_over_the_start_eV": {"r²SCAN": 0.17, "HSE06": 0.12, "DD-PBE0": 0.12, "HISS": 0.1}, "barrier_eV": {"r²SCAN": 0.6, "HSE06": 0.58, "DD-PBE0": 0.58, "HISS": 0.62, "HSE06, relaxed": 0.56}, "barrier's_range_across_methods": {"eV": 0.06, "percent_of_their_mean": 10}, "zero-point_change_eV": 0.01, "rates": {"100 °C": {"prefactor_THz": 3.4, "log10_of_the_rate_per_second": {"r²SCAN": 4.5, "HSE06": 4.7, "DD-PBE0": 4.7, "HISS": 4.2, "HSE06, relaxed": 5.0}, "range_in_decades": 0.8}, "250 °C": {"prefactor_THz": 3.7, "log10_of_the_rate_per_second": {"r²SCAN": 6.8, "HSE06": 7.0, "DD-PBE0": 7.0, "HISS": 6.6, "HSE06, relaxed": 7.2}, "range_in_decades": 0.5}, "400 °C": {"prefactor_THz": 3.8, "log10_of_the_rate_per_second": {"r²SCAN": 8.1, "HSE06": 8.2, "DD-PBE0": 8.2, "HISS": 8.0, "HSE06, relaxed": 8.4}, "range_in_decades": 0.4}}, "notes": ["At the end, relaxing in HSE06 led to another structure, with a move of 1.2 Å, so that has no value."]}, {"hop": "the vacancy moves", "saddles_on_the_way": 1, "film's_change": {"furthest_move": "O by 2.05 Å", "move_over_0.5_Å": "2 O", "bonds_broken": "3 In–O", "bonds_made": "2 In–O and 1 Y–O"}, "saddle": {"its_unstable_mode_moves_most": "O", "moving_O's_metals": "In at 2.02 Å (6 O), In at 2.07 Å (5 O), In at 2.27 Å (6 O)", "atoms_within_3.5_Å_of_the_moving_O_xyz": "O 0.00 0.00 0.00; In -1.31 -1.46 0.47; In -0.25 2.05 0.13; In 1.96 -1.09 0.38; O 1.66 -0.67 -1.83; O 0.39 -2.69 -0.18; In 0.19 0.46 -2.77; O 0.49 1.86 2.11; O 1.65 2.29 -0.73; O -2.65 -0.34 1.63; O -2.38 2.18 0.19; In 0.30 0.10 3.27; O -0.66 -1.71 2.81; O -1.77 1.38 -2.61; O 3.15 0.25 1.42", "imaginary_wavenumber_cm⁻¹": 94}, "end": {"metals_about_the_emptied_site": "In4"}, "end_over_the_start_eV": {"r²SCAN": 0.32, "HSE06": 0.36, "DD-PBE0": 0.36, "HISS": 0.46, "HSE06, relaxed": 0.35}, "barrier_eV": {"r²SCAN": 0.67, "HSE06": 0.71, "DD-PBE0": 0.71, "HISS": 0.81, "HSE06, relaxed": 0.71}, "barrier's_range_across_methods": {"eV": 0.14, "percent_of_their_mean": 19}, "zero-point_change_eV": -0.03, "rates": {"100 °C": {"prefactor_THz": 140.0, "log10_of_the_rate_per_second": {"r²SCAN": 5.0, "HSE06": 4.5, "DD-PBE0": 4.5, "HISS": 3.2, "HSE06, relaxed": 4.5}, "range_in_decades": 1.8}, "250 °C": {"prefactor_THz": 140.0, "log10_of_the_rate_per_second": {"r²SCAN": 7.6, "HSE06": 7.3, "DD-PBE0": 7.3, "HISS": 6.3, "HSE06, relaxed": 7.3}, "range_in_decades": 1.3}, "400 °C": {"prefactor_THz": 140.0, "log10_of_the_rate_per_second": {"r²SCAN": 9.1, "HSE06": 8.8, "DD-PBE0": 8.8, "HISS": 8.1, "HSE06, relaxed": 8.8}, "range_in_decades": 1.0}}}, {"hop": "the vacancy moves", "saddles_on_the_way": 2, "at_the_highest": "a rearrangement on the way", "film's_change": {"furthest_move": "O by 2.29 Å", "move_over_0.5_Å": "19 O and 5 In", "bonds_broken": "14 In–O and 2 Y–O", "bonds_made": "11 In–O and 2 Y–O"}, "saddle": {"its_unstable_mode_moves_most": "O", "moving_O's_metals": "In at 2.04 Å (5 O), In at 2.10 Å (6 O), In at 2.13 Å (6 O), Y at 2.92 Å (7 O)", "atoms_within_3.5_Å_of_the_moving_O_xyz": "O 0.00 0.00 0.00; In 0.06 -2.02 0.28; In 1.76 1.12 -0.24; In -1.97 0.68 0.47; O -2.14 -1.53 0.34; O -1.50 1.53 -1.75; O 1.14 1.10 -2.30; Y -0.84 -0.25 -2.79; O 0.79 -1.66 -2.33; O -1.15 0.99 2.55; O 0.56 2.92 0.00; O 2.34 0.65 1.81; O 2.11 -2.50 -0.03; O 0.58 -2.29 2.33", "imaginary_wavenumber_cm⁻¹": 53}, "end": {"metals_about_the_emptied_site": "In3Y"}, "end_over_the_start_eV": {"r²SCAN": -0.04, "HSE06": 0.11, "DD-PBE0": 0.11, "HISS": 0.32, "HSE06, relaxed": 0.1}, "barrier_eV": {"r²SCAN": 0.88, "HSE06": 0.94, "DD-PBE0": 0.94, "HISS": 1.04}, "barrier's_range_across_methods": {"eV": 0.17, "percent_of_their_mean": 18}, "zero-point_change_eV": -0.02, "other_saddles_that_slow_it": [{"over_r²SCAN's_highest_eV": {"r²SCAN": -0.08, "HSE06": -0.08, "DD-PBE0": -0.08, "HISS": -0.05}, "imaginary_wavenumber_cm⁻¹": 51, "zero-point_change_eV": -0.03, "prefactor_THz": {"100 °C": 3.7, "250 °C": 3.3, "400 °C": 3.1}}], "rates": {"100 °C": {"prefactor_THz": 23.0, "log10_of_the_rate_per_second": {"r²SCAN": 1.3, "HSE06": 0.5, "DD-PBE0": 0.5, "HISS": -1.1}, "range_in_decades": 2.4}, "250 °C": {"prefactor_THz": 22.0, "log10_of_the_rate_per_second": {"r²SCAN": 4.6, "HSE06": 3.9, "DD-PBE0": 3.9, "HISS": 2.8}, "range_in_decades": 1.8}, "400 °C": {"prefactor_THz": 22.0, "log10_of_the_rate_per_second": {"r²SCAN": 6.3, "HSE06": 5.9, "DD-PBE0": 5.8, "HISS": 4.9}, "range_in_decades": 1.4}}, "notes": ["At the saddle, a run in relaxed HSE06 failed.", "Its rates count the other saddle given too, while the barrier and the prefactor beside them are those of r²SCAN's highest alone. A height over it is from single points at both saddles, as the search left them, with spin tested only at a narrow gap."]}]}, {"charge": "0", "start": {"vacant_O_site_in_the_perfect_film": {"its_metals_(and_how_many_O_each_has)": "In at 2.02 Å (5 O), In at 2.06 Å (5 O), In at 2.08 Å (5 O), In at 2.53 Å (6 O)", "Bader_charge_e": -1.28, "electron's_potential_energy_over_the_mean_at_O_eV": -0.03}, "trapped_electrons": {"of_the_highest_filled_level": "In with 4 O has 19% (and gains 0.61 e), In with 4 O has 9% (and gains 0.28 e), In with 5 O has 8% (and gains 0.24 e)", "closest_of_those_metals": "In–In at 3.05 Å, against 3.39 in the perfect film"}}, "search": "12 relaxations at neighbouring places, 12 NEBs and 16 saddles", "ionising": "It can give electrons to the conduction band. In r²SCAN the lowest such way found has its top 0.39 eV over the start. That is only an upper bound, and has no rate, since the band lies well over its true edge at this k-point.", "hops": "None with a converged saddle and its electrons trapped all the way was found within about 3.5 eV, which doesn't show that there is none.", "notes": ["The search went on past any minimum in which its electrons stayed on the same two metals, or in the same lone pair of a Sn, Sb or Ge, and counted that as its own site."]}], "note_on_the_runs": "A run of rough relaxations has up to four, with the time of all and the steps of the longest.", "run_times": ["rough r²SCAN relaxations of a search, in our DFT code, 6 runs (149 atoms): 384 to 727 s each on 4 vCPUs (AMD EPYC, AMD EPYC 9755, Intel Xeon).", "rough r²SCAN bands, with their saddles and descents, in our DFT code, 26 runs (149 atoms): 156 to 4,291 s each on 4 vCPUs (AMD EPYC, AMD EPYC 9755, Intel Xeon).", "r²SCAN saddle search and single point, in our DFT code, 5 runs (149 atoms): 265 to 398 s each on 8 vCPUs (AMD EPYC, AMD EPYC 9755).", "single points in HSE06, DD-PBE0, HISS, with the search for lower states, in our DFT code, 6 runs (149 atoms): 40 to 77 s each on one H100.", "HSE06 saddle search and single point, in our DFT code, 2 runs (149 atoms): 27 to 33 s each on one H100.", "r²SCAN relaxation and single point, in our DFT code, 3 runs (149 atoms): 214 to 309 s each on 8 vCPUs (AMD EPYC, AMD EPYC 9755).", "HSE06 relaxation and single point, in our DFT code, 3 runs (149 atoms): 22 to 27 s each on one H100.", "the whole cell's rough r²SCAN force constants, by finite differences, in our DFT code, 5 runs (149 atoms): 133 to 169 s each on one H100.", "single points in r²SCAN, HSE06, DD-PBE0, HISS, with the search for lower states, in our DFT code, 2 runs (149 atoms): 46 to 71 s each on one H100."]}